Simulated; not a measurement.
{"formula": "Y2Pt6P", "space_group": "R-3m", "property": "electric field gradients and quadrupole couplings", "method": {"name": "r²SCAN", "program": "dft", "known_error": "In our tests on 74 crystals, 83 quadrupole couplings of various elements lay typically 10% from the measured ones, and within 25% four times in five, though small ones can be far off."}, "notes": ["The gradients are for atoms at rest. Vzz is the tensor's principal value of largest size.", "Spin–orbit coupling is left out, which can move the gradients at and beside Pt. In our tests it moved some heavy elements' by next to nothing, and Bi's in Bi₂Se₃ by over half."], "caution": "Some of these results are doubtful; see the notes after them.", "values": {"sites": {"Y": {"Vzz_1e21_V_per_m2": 2.36, "asymmetry": 0.0}, "Pt": {"Vzz_1e21_V_per_m2": null}, "P": {"Vzz_1e21_V_per_m2": -1.64, "asymmetry": 0.0, "Vzz_axis": "along c"}}}, "structure": {"cell": {"a": 5.631, "c": 17.12}, "sites": [["Y", "6c", 0, 0, 0.2793], ["Pt", "18h", 0.1664, 0.8336, 0.5665], ["P", "3a", 0, 0, 0]], "relaxed_in": "r²SCAN", "starting_structure": "a guess, made by putting other elements into another crystal's structure, and relaxing or resizing it with learned potentials"}, "ground_state": {"method": "r²SCAN", "program": "dft", "energy_above_hull_meV_per_atom": 0, "magnetic_order": "none"}, "notes_on_the_results": {"notes": ["In 10²¹ V/m², Vzz comes out as −10.6 (asymmetry 0.33) at Pt. That isn't given as a value, since it's what is left of large parts that cancel, on which our codes have disagreed.", "By Löwdin's projections, P's p orbital along the axis of Vzz holds 1.20 electrons, and the two across it 1.16 each on average. These counts move charge from anions to cations, so they compare only between sites with like neighbours, and to about 0.03 electron. In our tests an imbalance of under 0.2 electron followed the gradient poorly.", "At Y, a coarser mesh of k-points may change the gradient by up to a quarter, or by 0.04 × 10²¹ V/m² where it is small."]}, "run_times": {"this_property": ["r²SCAN single point with electric field gradients, 2 runs (9 atoms): 11 s (1,600 k-points) and 17 s (2,700 k-points) on 16 vCPUs (AMD EPYC).", "r²SCAN single point (9 atoms, 675 k-points): 22 s on 4 vCPUs (AMD EPYC).", "Together these used 8.9 vCPU-minutes."]}}